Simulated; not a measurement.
{"property": "how strain changes a point defect's energies", "host": "bixbyite In2O3", "formula": "In2O3", "defect": "Ge on a site of In paired with an interstitial F", "symbol": "Ge_In–F_i", "method": "Plane-wave PAW DFT, in a supercell of 160 sites with one k-point away from Γ, Gaussian smearing of 0.01 eV and no symmetry, at 0 K and without vibrations, dispersion or spin–orbit coupling. Each charge starts from its own lowest site, structure and spin, which a search of many sites, rebonded shapes and random moves had found in r²SCAN and HSE06, without strain and with an older build. HSE06 relaxed the atoms to 0.005 eV/Å without strain, and to 0.01 at each strain of the series. DD-r²SCAN and r²SCAN each moved the atoms again, without strain. Each method has its own lattice and elastic constants, and its cutoff's middle is 510 eV in HSE06, 570 eV in DD-r²SCAN and 570 eV in r²SCAN. DD-r²SCAN is a dielectric-dependent global hybrid on r²SCAN, whose 23.2% of exact exchange is the inverse of r²SCAN's optical permittivity. Each relaxed cell was searched for lower electronic states. A strained one starts from the unstrained structure and magnetic order, so another form may come lower under strain. Dipoles come from the stress less the perfect supercell's, averaged over the defect's own symmetry.", "known_error": "Against measurements, and as a share of their mean size, HSE06 missed the volumes of 12 dopants in Si, Ge, GaAs and diamond by 20% on average, the pressure shifts of 16 levels in Si, Ge, GaAs and InP by 19%, and the traceless dipoles of 6 defects in Si and diamond by 26%, with every clear sign right. Most of those levels' shifts are largely the band's own. No other host was checked, and so no oxide or nitride.", "definitions": "Strain and stress are positive in tension. The conventional cell's a lies along x and its b in the plane of x and y, and tensors are listed as xx, yy, zz, yz, xz and xy. The elastic dipole is minus the formation energy's slope in the strain, with the atoms' chemical potentials fixed. The relaxation volume is that energy's slope in the pressure, where 1 Å³ is 6.24 meV/GPa. It's the crystal's change of volume at a fixed number of sites. An atom's listed neighbours are only its nearest, and may leave out bonds that are over about a tenth longer. Under biaxial strain the crystal is a film on the named plane with a free face, and under uniaxial stress a bar along the named direction with free sides, both by linear elasticity. Slopes are for the printed orientation under each equivalent plane or direction. The series takes at each sign the one that lowers the energy most, as if the defect could turn. The values hold only for the printed form and its copies under the host's symmetry. Any form on an unlike site or along an unlike bond wasn't strained, though it can lie close in energy and have slopes of the other sign.", "notes": ["By the search it can also take the charge +1, at which it wasn't strained."], "host_crystal": {"space_group": "Ia-3", "a_b_c_Å": {"HSE06": [10.139, 10.139, 10.139], "DD-r²SCAN": [10.079, 10.079, 10.079], "r²SCAN": [10.157, 10.157, 10.157]}, "volume_per_atom_Å3": {"HSE06": 13.03, "DD-r²SCAN": 12.8, "r²SCAN": 13.1}, "bulk_modulus_GPa": {"HSE06": 171, "DD-r²SCAN": 186, "r²SCAN": 169}, "elastic_constants_in_HSE06_GPa": {"C11": 260, "C12": 127, "C44": 67}, "band_gap_eV": {"HSE06": 2.64, "DD-r²SCAN": 3.67, "r²SCAN": 1.67}, "gap_under_pressure_meV_per_GPa": {"HSE06": 37.1, "DD-r²SCAN": 35.6, "r²SCAN": 33.7}}, "states": [{"charge": 0, "net_spin_μB": 0, "structure_in_HSE06": {"point_group_within_0.1_Å": "1", "in_words": "One Ge has 6 O at 1.83 to 1.98 Å, and lies on a site of In, which in the perfect crystal has 6 neighbours at a mean 2.18 Å. One F lies between the sites, with 3 In at 2.16 to 2.27 Å and 3 O at 2.43 to 2.47 Å. The host's other largest moves are O by 0.46 Å.", "nearest_atoms_Å": ["Ge 1.71 0.78 0.78", "F -1.71 -0.79 -0.78", "O 0.58 0.11 -0.49", "O 2.95 1.56 2.04", "O 2.99 -0.50 0.01", "O 0.87 -0.49 2.04", "O 0.44 2.06 1.60", "O 2.53 2.06 -0.48", "In -0.53 -1.75 0.75", "In -0.89 0.76 -2.06", "In -3.33 -2.08 -1.71", "O -2.55 -0.60 -3.06", "O -2.04 -3.09 -0.07"]}, "Bader_charges_and_volumes_in_HSE06": "Ge +2.53 e and 6.6 Å³; F -0.81 e and 10.5 Å³; the perfect host's In +1.97 e and 12.1 Å³; the perfect host's O -1.32 e and 13.6 Å³", "elastic_dipole_eV": {"HSE06": [-5.3, -3.7, -4.8, -3.5, 3.0, 0.6], "DD-r²SCAN": [-6.3, -4.6, -5.6, -3.6, 3.0, 0.6], "r²SCAN": [-5.6, -4.0, -4.9, -3.3, 2.8, 0.5]}, "relaxation_volume_Å3": {"HSE06": -4.3, "DD-r²SCAN": -4.7, "r²SCAN": -4.6}, "slopes_of_the_formation_energy": {"meV_per_%_of_biaxial_strain": {"(0 0 1)": {"HSE06": 44, "DD-r²SCAN": 52, "r²SCAN": 47}, "(0 1 0)": {"HSE06": 64, "DD-r²SCAN": 73, "r²SCAN": 65}, "(1 0 0)": {"HSE06": 33, "DD-r²SCAN": 38, "r²SCAN": 34}}, "meV_per_%_of_strain_under_uniaxial_stress": {"[1 1 0]": {"HSE06": 7, "DD-r²SCAN": 10, "r²SCAN": 9}, "[1 -1 0]": {"HSE06": 23, "DD-r²SCAN": 26, "r²SCAN": 23}, "[1 0 -1]": {"HSE06": 61, "DD-r²SCAN": 64, "r²SCAN": 59}, "[1 0 1]": {"HSE06": -18, "DD-r²SCAN": -14, "r²SCAN": -14}, "[0 1 -1]": {"HSE06": -35, "DD-r²SCAN": -34, "r²SCAN": -32}, "[0 1 1]": {"HSE06": 58, "DD-r²SCAN": 60, "r²SCAN": 55}}}}], "agreement_of_the_methods": "Each of the defect's volumes and slopes has 3 methods. Of the 10 that aren't close to zero, they agree on every sign, and their range is a median 13% of the largest size.", "series_in_HSE06": {"hydrostatic_pressure": {"volume_change_%": [-1.5, 0.0, 1.5], "pressure_GPa": [2.66, 0.0, -2.47], "band_gap_eV": [2.734, 2.637, 2.543], "charge_0": {"change_in_formation_energy_meV": [-72, 0, 66], "mean_distance_from_Ge_to_its_6_nearest_O_Å": [1.935, 1.944, 1.952], "mean_distance_from_F_to_its_3_nearest_In_Å": [2.194, 2.2, 2.207]}}, "biaxial_strain_on_(0 0 1)_unless_another_is_named": {"strain_%": [-2.0, -1.0, 0.0, 1.0, 2.0], "stress_GPa": [-5.54, -2.7, 0.0, 2.56, 4.99], "volume_change_per_unit_strain": 1.02, "band_gap_eV": [2.72, 2.685, 2.637, 2.558, 2.467], "charge_0": {"plane": ["(0 1 0)", "(0 1 0)", null, "(1 0 0)", "(1 0 0)"], "change_in_formation_energy_meV": [-103, -58, 0, 39, 88], "mean_distance_from_Ge_to_its_6_nearest_O_Å": [1.931, 1.938, 1.944, 1.948, 1.953], "mean_distance_from_F_to_its_3_nearest_In_Å": [2.19, 2.195, 2.2, 2.203, 2.206]}}, "uniaxial_stress_along_[1 1 0]_unless_another_is_named": {"strain_%": [-1.0, 0.0, 1.0], "stress_GPa": [-1.81, 0.0, 1.74], "volume_change_per_unit_strain": 0.35, "band_gap_eV": [2.654, 2.637, 2.612], "charge_0": {"direction": ["[1 0 -1]", null, "[0 1 -1]"], "change_in_formation_energy_meV": [-61, 0, -35], "mean_distance_from_Ge_to_its_6_nearest_O_Å": [1.941, 1.944, 1.946], "mean_distance_from_F_to_its_3_nearest_In_Å": [2.201, 2.2, 2.202]}}}, "run_times": ["HSE06 relaxation and search for lower states of the perfect supercell, in the DFT code (160 atoms): 33 s on one H200.", "HSE06 relaxation and search for lower states, in the DFT code (161 atoms): 52 s on one H100.", "HSE06 relaxations and searches for lower states under strain of the perfect supercell, in the DFT code (160 atoms): 53 s on one H100.", "HSE06 relaxations and searches for lower states under strain of the perfect supercell, in the DFT code, 4 runs (160 atoms): 51 to 111 s each on one H200.", "HSE06 relaxations and searches for lower states under strain, in the DFT code (161 atoms): 295 s on one H100.", "DD-r²SCAN relaxation and search for lower states of the perfect supercell, in the DFT code (160 atoms): 50 s on one H100.", "DD-r²SCAN relaxation and search for lower states, in the DFT code (161 atoms): 44 s on one H100.", "r²SCAN relaxation and search for lower states of the perfect supercell, in the DFT code (160 atoms): 91 s on 16 vCPUs (AMD EPYC).", "r²SCAN relaxation and search for lower states, in the DFT code (161 atoms): 165 s on 16 vCPUs (Intel Xeon)."]}